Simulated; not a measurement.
{"reaction": "TiCl4 + Al(CH3)3 → Ti(CH3)Cl3 + Al(CH3)2Cl", "what": "Exchange of ligands in the gas: Cl on Ti changes places with CH3 on the Al of Al(CH3)3.", "about": "One reaction of two uncharged molecules in the gas. The first is a precursor for atomic layer or chemical vapour deposition, a fragment of one or the product of its earlier exchanges, and the other a co-reactant, etchant, by-product or radical that it may meet. Such reactions run where doses overlap, and are only analogues of those on a surface. The reaction was listed by rule, so the same pair may react faster in another way, and its molecules may never have been made. Each is taken as a monomer, though some, such as BH3 and many of Al's, dimerise. Formulas show which atoms are joined, and no multiple bonds.", "method": {"program": "PySCF 2.15.1, in Gaussian basis sets with density fitting. Elements beyond Kr have scalar-relativistic core potentials, and lighter ones no relativity.", "search": "The learned potential OrbMol-v2 searched each molecule's shapes, conformers and spins. It sought the path from random guesses with the bonds half made, and by drawing the free molecules together, and followed each saddle down on both sides. Isomers of one complex are taken to interconvert freely.", "structures": "The lowest few forms of each molecule and the lowest path's saddles were relaxed in ωB97X-D3(BJ), in def2-TZVP with def2-SVP on C and H. So were that path's intermediates, and the reactants' complex and the deepest one where the potential binds them by over 34 kJ/mol, in one whole spin. That functional also gave the harmonic vibrations (by finite differences), the dipoles, the Mayer bond orders and the Hirshfeld charges, whose free atoms are spherical, spin-restricted Hartree–Fock ones.", "energies": "Single points on those structures in def2-TZVPD, with no counterpoise correction. ωB97M-V is the main method, and each molecule has the spin that is lowest in it. Open shells are unrestricted, and so is a singlet saddle, pair's complex or molecule with a partly filled d shell, where ωB97X-D3(BJ) finds that lower. Those states were tested for stability only in that functional, from which the others start. The d⁰ molecules of Cr, Ru and Os were tested too, unless a doubt says otherwise, but are taken as open shells only where all four functionals prefer that by 8 kJ/mol or more, since exact exchange favours it. Other singlet molecules are restricted and untested. r²SCAN has no exact exchange, and usually puts barriers too low. Spin–orbit coupling is left out, but for the levels of free O, OH and halogen atoms, which are from separate first-order PBE0 runs in our DFT code.", "CCSD(T)": "On restricted Hartree–Fock orbitals with a frozen core, in def2-TZVPP, plus MP2's change on going to def2-QZVPP. It isn't extrapolated to a complete basis. Transition metals' outer s and p shells, and the d shells of Ga to Br and In to I, are correlated in these valence bases with no counterpoise correction, which overbinds their saddles and complexes (by up to 26 kJ/mol, or 39%, in a few tests in MP2).", "thermal_terms": "Ideal gases at 1 bar, of rigid rotors with unscaled harmonic vibrations, each in one conformer. The entropy of modes under about 100 cm⁻¹ is damped by Grimme's formula. All the methods share these terms.", "rates": "Transition-state theory from the free reactants over each saddle, with Eckart's tunnelling. That is in series with their meeting, as hard spheres 5 Å across, and with the products' parting, by detailed balance with such a meeting (or for a single product, with its falling apart at kT/h). They're forward rates, in the limit of high pressure, with any complex in a steady state. An error of 10 kJ/mol changes one eightfold at 300 °C. The shared entropies' error can be tenfold too, and isn't in the spread."}, "known_errors": ["Against measurements on small molecules, ωB97M-V missed three of our five marks. Its reaction enthalpies are off by 7 kJ/mol on average (8%) in 27 cases with no transition metal, which passed, and by 20 (24%) in 14 with one, which missed. Its 16 rates of abstraction are off threefold on average, which passed. Its 12 other rates are off twentyfold, and their changes between like cases by 106%, which missed. The worst are its only two of transition metals: Ti(NMe2)4 with NH3 is ten million times too slow, for no known reason, and Fe(CO)4 with H2, which changes spin, 20,000 times too fast. Its 20 activation energies are off by 7 kJ/mol (42%), which missed. In that order CCSD(T), which lacks that Ti case, is off by 6%, 16%, elevenfold, eightfold and 21%. Four more cases have no calculated rate. Nearly all the rates are of silanes and germanes, and none is of Mo, W, Ru, Rh or Ir, nor of an exchange between centres, a silylation, an addition to an oxo or a transfer of O.", "In 47 random cases with a rate, most of them small, a separate search from other random starts gave one over ten times higher in 1 (2%), by 300,000 times, and over ten times lower in 2.", "DFT refines only the potential's lowest saddle for a stage, unless that fails. "], "molecules": {"TiCl4": {"spin": "singlet", "reacting_bonds": ["Ti–Cl 2.16 Å, order 1.20"], "dipole_D": 0.0, "symmetry_number": 12}, "Al(CH3)3": {"spin": "singlet", "reacting_bonds": ["Al–C 1.96 Å, order 1.05"], "dipole_D": 0.01, "symmetry_number": 6}, "Ti(CH3)Cl3": {"spin": "singlet", "reacting_bonds": ["Ti–C 2.01 Å, order 1.20"], "dipole_D": 1.74, "symmetry_number": 3}, "Al(CH3)2Cl": {"spin": "singlet", "reacting_bonds": ["Al–Cl 2.11 Å, order 1.14"], "charges_e": ["Al +0.58"], "dipole_D": 2.18, "symmetry_number": 2}}, "reaction_enthalpy_at_298_K_kJ_mol": {"ωB97M-V": -26.0, "PW6B95-D3(BJ)": -17.4, "PBE0-D3(BJ)": -16.6, "r²SCAN-D4": -10.9, "CCSD(T)": -18.0, "range": "15.1 kJ/mol, 85% of their mean size", "signs": "agree"}, "of_which_zero_point_kJ_mol": 0.1, "reaction_entropy_at_298_K_J_mol_K": 18.3, "ωB97M-V_reaction_free_energy_at_1_bar_kJ_mol": {"100 °C": -33.2, "200 °C": -35.5, "300 °C": -38.0, "400 °C": -40.6}, "paths": [{"whole_spin": "singlet", "tries": 128, "path": "The lowest found. A lower one may exist.", "stages": [{"no_barrier": "On the potential the free reactants can fall together into an intermediate with both the old and the new bonds with no barrier. ωB97X-D3(BJ) single points at 21 places on that approach, from +2 to -59 kJ/mol over those molecules in their lowest spins, show none over 4 kJ/mol, though one between two of them wouldn't show, and that functional and basis tend to bind more than ωB97M-V does."}, {"saddle_between": "an intermediate with both the old and the new bonds and the products' complex, by descents in DFT", "imaginary_mode_cm-1": "61i", "enthalpy_over_the_free_reactants_at_298_K_kJ_mol": {"ωB97M-V": -22.8, "PW6B95-D3(BJ)": -22.8, "PBE0-D3(BJ)": -19.8, "r²SCAN-D4": -10.7, "CCSD(T)": -14.2, "range": "12.1 kJ/mol, 67% of their mean size", "signs": "agree"}, "of_which_zero_point_kJ_mol": 5.4, "entropy_at_298_K_J_mol_K": -171.2, "parting": ["Ti–Cl 2.65 Å, order 0.43", "Al–C 2.48 Å, order 0.22"], "forming": ["Ti–C 2.11 Å, order 1.02", "Al–Cl 2.18 Å, order 0.84"], "charge_on_the_first_reactants_atoms_e": -0.15, "structure_Å": "Ti 0.00 0.00 0.00; Cl 1.63 1.18 0.86; Cl -0.03 1.91 -1.84; Cl 0.16 -1.74 1.31; Cl -2.11 0.51 0.27; Al 1.25 0.69 -3.12; C 3.13 0.73 -2.67; H 3.31 0.74 -1.58; H 3.68 -0.11 -3.11; H 3.59 1.66 -3.08; C 0.48 0.33 -4.86; H 0.75 1.15 -5.56; H -0.62 0.27 -4.84; H 0.87 -0.60 -5.30; C 0.42 -1.17 -1.71; H -0.16 -0.92 -2.61; H 0.09 -2.19 -1.46; H 1.50 -1.27 -1.90"}], "lowest_complexes_found": [{"what": "the products' complex", "enthalpy_over_the_free_reactants_at_298_K_kJ_mol": {"ωB97M-V": -87.9, "PW6B95-D3(BJ)": -84.3, "PBE0-D3(BJ)": -81.4, "r²SCAN-D4": -70.8, "range": "17.1 kJ/mol, 21% of their mean size", "signs": "agree"}, "entropy_at_298_K_J_mol_K": -155.4, "parting": ["Ti–Cl 2.49 Å, order 0.59", "Al–C 4.22 Å, order 0.00"], "forming": ["Ti–C 2.02 Å, order 1.22", "Al–Cl 2.27 Å, order 0.64"], "other_bonds_between_the_two": ["Cl–Al 2.30 Å, order 0.59"], "charge_on_the_first_reactants_atoms_e": -0.04}, {"what": "an intermediate with both the old and the new bonds", "enthalpy_over_the_free_reactants_at_298_K_kJ_mol": {"ωB97M-V": -28.5, "PW6B95-D3(BJ)": -44.4, "PBE0-D3(BJ)": -37.1, "r²SCAN-D4": -31.5, "range": "15.9 kJ/mol, 45% of their mean size", "signs": "agree"}, "entropy_at_298_K_J_mol_K": -184.9, "parting": ["Ti–Cl 2.58 Å, order 0.49", "Al–C 2.02 Å, order 0.71"], "forming": ["Ti–C 2.45 Å, order 0.50", "Al–Cl 2.20 Å, order 0.77"], "other_bonds_between_the_two": ["Ti–Al 2.63 Å, order 0.24", "Ti–C 2.45 Å, order 0.50"], "charge_on_the_first_reactants_atoms_e": -0.15}]}], "rates": {"°C": [100, 200, 300, 400], "log10_rate_constant_cm3_per_molecule_and_s": {"ωB97M-V": [-12.2, -12.6, -12.9, -13.0], "PW6B95-D3(BJ)": [-12.2, -12.6, -12.9, -13.0], "PBE0-D3(BJ)": [-12.6, -13.0, -13.2, -13.3], "r²SCAN-D4": [-13.9, -14.0, -14.0, -14.0], "CCSD(T)": [-13.4, -13.6, -13.7, -13.7], "range": [1.7, 1.4, 1.1, 1.0]}, "ωB97M-V_log10_chance_per_collision": [-2.7, -3.2, -3.5, -3.7], "ωB97M-V_limited_at_300_°C_by": "a saddle", "ωB97M-V_tunnelling_factor_at_the_highest_saddle": [1.0, 1.0, 1.0, 1.0]}, "doubts": ["Some of these results are doubtful; see the notes after them."], "notes_on_the_results": {"doubts": ["Its highest saddle lies below the free reactants in electronic energy, where transition-state theory overstates the rate."]}, "run_times": ["search over shapes, conformers and spins, with the learned potential OrbMol-v2, 4 runs (5 to 13 atoms): 18 to 28 s each on 4 vCPUs (AMD EPYC, Intel Xeon).", "ωB97X-D3(BJ) relaxations and vibrations, and single points in four functionals, in PySCF, 2 runs (5 to 8 atoms): 186 to 237 s each on 8 vCPUs (AMD EPYC).", "ωB97X-D3(BJ) relaxations and vibrations, and single points in four functionals, in PySCF, 2 runs (10 to 13 atoms): 141 to 320 s each on 4 vCPUs (AMD EPYC).", "search for a reaction's path, with the learned potential OrbMol-v2, 2 runs (18 atoms): 341 to 378 s each on 16 vCPUs (AMD EPYC, Intel Xeon).", "ωB97X-D3(BJ) single points along a path, in PySCF (18 atoms): 454 s on 16 vCPUs (AMD EPYC).", "ωB97X-D3(BJ) saddle search and vibrations, and single points in four functionals, in PySCF (18 atoms): 3,576 s on 16 vCPUs (AMD EPYC).", "ωB97X-D3(BJ) relaxation of a complex, its vibrations, and single points in four functionals, in PySCF, 2 runs (18 atoms): 1,340 to 2,138 s each on 16 vCPUs (AMD EPYC).", "CCSD(T) in a triple-zeta basis, and MP2 in that and a quadruple-zeta one, in PySCF (18 atoms): 6,994 s on 32 vCPUs (AMD EPYC).", "CCSD(T) in a triple-zeta basis, and MP2 in that and a quadruple-zeta one, in PySCF, 4 runs (5 to 13 atoms): 167 to 796 s each on 8 vCPUs (AMD EPYC)."]}